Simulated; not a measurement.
{"material": "Im-3m Nb(110) on Fd-3m MgAl₂O₄(110)", "family": "metals on semiconductors and insulators", "design": {"substrate": "MgAl2O4", "film": "Nb", "fit": 1}, "method": "One abrupt interface between two stoichiometric slabs in vacuum, at 0 K, with the film strained to the substrate. Indices are on the axes of each space group's standard setting. Each crystal was relaxed beforehand in r²SCAN+rVV10 in VASP. The learned potential PET-MAD ranked its faces and endings, and with D3 chose the arrangement, and but for magnetic metals and some other magnets set the film's thinning and inner displacements and each slab's far face, which DFT holds as they are. r²SCAN+rVV10 in our DFT code (PAW, 480 eV, dipole correction) relaxed up to 6 Å on each side of the interface, and the same atoms of each slab alone, for up to three pairs of endings. The values are those of the pair with the highest work of separation less the cost of its two cuts, which is the potential's less what the bare slabs gain in DFT. Band edges are those of the unstrained bulk crystals in HSE06, plus any spin–orbit shift from r²SCAN in VASP, lined up by the atoms' potentials in each slab's middle, and followed to the interface along any field there.", "check_against_measurements": {"summary": "The barriers were compared with published measurements on 249 pairs, whatever face was measured and with a pair's two barriers related by its measured gap, and were 0.45 eV off for electrons and 0.53 for holes (root mean square), with the largest misses on wide gaps. Their differences between two substrates under one metal beat predicting none, though for electrons only narrowly without the gaps of over 5 eV, but those between two metals on one substrate didn't: they were 0.44 eV off against 0.38, though 70% of those measured at 0.2 eV or more had the right sign. The works were compared with those of 62 pairs, mostly from liquid drops on ceramics or glass and then raised by 28% (the median by which the solid metals' calculated surface energies exceed their liquids' measured surface tensions), and were 0.76 J/m² too high on average, most of all on nitrides, SiC and diamond, and their differences were worse than predicting none (1.04 against 0.54 J/m²). The dipole is unchecked. Where two metals' barriers were calculated to differ by 0.65 eV or more, the measured difference was typically a third of that, so a ranking of metals is the calculation's, and may not hold in real contacts. The 25 electron barriers that were calculated at 0.6 eV or less, with 1.5 eV or more for holes, were 0.5 eV too low on average. About a fifth of the library was added after this comparison: most of its magnets, ordered alloys and semimetals, every crystal of over 24 atoms, and those with Pr, Nd or a noble gas. Eleven electron barriers with those metals, seven of them Cr's, were then 0.77 eV off, or 0.43 without Cr on BN, which was 2.2 eV too low. Three more were stopped unfinished.", "properties": {"electron barrier": {"bar": "missed, with an error in a change of substrate of 0.63 eV, against a bar of 0.40 and 1.31 for predicting no change", "least_change_taken_as_resolved": "0.65 eV"}, "hole barrier": {"bar": "missed, with an error in a change of substrate of 0.80 eV, against a bar of 0.40 and 1.71 for predicting no change", "least_change_taken_as_resolved": "0.8 eV"}}, "failed": {"a barrier's change between two metals on one substrate": "an error of 0.44 eV, against a bar of 0.40 and 0.38 for predicting no change", "work of separation": "an error in a change of 1.04 J/m², against a bar of 0.45 and 0.54 for predicting no change"}}, "known_limit": "Against measurements of liquid metals on crystals with a gap, this method's works of separation did worse than predicting no change. They are those of ideal, clean faces, and can be many times the measured ones, above all on diamond, SiC and nitrides. Our DFT code often warns that a k-mesh, which is shifted off Γ, lacks the crystal's symmetry. For 107 bulk crystals with that warning, the HSE06 gaps were within 0.1 eV of VASP's. Its effect on the slabs is untested.", "warnings": ["Nothing tests how far the two crystals would react in time, or whether this interface could be grown. Other faces, endings or oxygen contents can give very different values."], "caution": "Some of these results are doubtful; see the notes after them.", "substrate": {"formula": "MgAl2O4", "space_group": "Fd-3m", "lattice_lengths_A": [8.062, 8.062, 8.062], "face": "(110)", "cells_in_the_ending": 1, "outer_planes_before_relaxing": "AlO, O at 0.3 Å, Mg₂Al₂O₄ at 1.6 Å, Al₂O₂ at 2.9 Å (the cut goes through a plane of Al₂O₂, and leaves it partly filled, with AlO)", "on_the_relaxed_bare_face": "each element's outermost atom lies at a depth of 0.0 Å for O, 0.3 Å for Al and 1.2 Å for Mg", "hse06_gap_eV": 7.27, "r2scan_rvv10_gap_without_spin_orbit_coupling_eV": 6.22, "spin_orbit_coupling_included": false, "bare_ionisation_energy_eV": 8.0, "bare_electron_affinity_eV": 0.73}, "film": {"formula": "Nb", "space_group": "Im-3m", "lattice_lengths_A": [3.294, 3.294, 3.294], "face": "(110)", "cells_in_the_ending": 1, "outer_planes_before_relaxing": "Nb, Nb at 2.3 Å", "note": "The lattice lengths are the unstrained crystal's, and the bare levels the strained film's.", "bare_work_function_eV": 4.71}, "fit": "6 cells of Nb(110) on 1 of MgAl₂O₄(110), with [1-1-1] along [1-10], in 46.0 Å² and 128 atoms; the film is strained by −0.1% and −0.1% in the plane and +0.2% along its normal", "values": {"electron_barrier_eV": 2.45, "hole_barrier_eV": 4.82, "work_of_separation_J_per_m2": 1.91, "shortest_distance_across_A": 2.2, "interface_dipole_eV": 1.52}, "standard_errors": {}, "definitions": {"electron_barrier_eV": "The substrate's conduction edge less the Fermi level.", "hole_barrier_eV": "The Fermi level less the substrate's valence edge.", "work_of_separation_J_per_m2": "The energy to part the interface into two relaxed slabs, with the film still strained.", "shortest_distance_across_A": "The shortest distance between an atom of the substrate and one of the film.", "interface_dipole_eV": "How far joining raises the film's levels against the substrate's, from where a common vacuum level puts them."}, "search": ["the learned potential PET-MAD, with D3's dispersion, relaxed 32 placings, and has a work of separation of 1.96 J/m² for this one", "MgAl₂O₄ ends, before relaxing and in one cell of its face, in AlO, O at 0.3 Å, Mg₂Al₂O₄ at 1.6 Å, Al₂O₂ at 2.9 Å (the cut goes through a plane of Al₂O₂, and leaves it partly filled, with AlO)"], "other_endings": [], "bonding": "shortest distance across 2.20 Å (Nb–O, the film's atom first); contacts within 1.17 times their covalent radii and 0.7 Å of both atoms' shortest: Nb–O 13.1 per nm² at 2.20–2.66 Å, Nb–Al 10.9 per nm² at 2.62–3.20 Å", "structure": {"cell_A": [[5.7, 0.0, 0.0], [0.0, 8.062, 0.0], [0.0, 0.0, 44.8]], "symbols": "O Al O Mg Mg Al Al O O O O O O Al Al O O Mg Mg Al Al O O O O O O Al Al O O Mg Mg Al Al O O O O O O Al Al O O Mg Mg Al Al O O O O O O Al Al O O Mg Mg Al Al O O O O O O Al Al O O Mg Mg Al Al O O O O O O Al Al O O Mg Mg Al Al O O O O O Al O Nb Nb Nb Nb Nb Nb Nb Nb Nb Nb Nb Nb Nb Nb Nb Nb Nb Nb Nb Nb Nb Nb Nb Nb Nb Nb Nb Nb Nb Nb", "substrate_atoms": 98, "positions_from_the_learned_potential_A": [[3.7, 4.55, 7.15], [3.01, 3.0, 7.48], [2.93, 1.2, 7.35], [2.95, 5.98, 8.34], [5.48, 4.13, 8.4], [1.57, 0.89, 8.62], [4.17, 0.88, 8.77], [4.21, 2.74, 8.81], [4.38, 7.2, 8.66], [1.48, 2.97, 8.41], [1.4, 7.17, 8.55], [2.78, 1.15, 9.97], [0.07, 0.91, 9.69], [0.06, 6.99, 9.84], [2.87, 3.04, 10.11], [2.86, 4.9, 10.09], [0.0, 5.12, 10.07], [0.01, 1.99, 11.35], [2.85, 7.97, 11.45], [4.29, 5.06, 11.39], [1.42, 5.05, 11.37], [1.26, 6.92, 11.38], [1.56, 3.14, 11.41], [4.46, 6.94, 11.4], [4.14, 3.13, 11.46], [5.7, 5.15, 12.66], [2.85, 4.93, 12.66], [2.85, 3.02, 12.81], [5.7, 7.05, 12.81], [0.0, 0.9, 12.97], [2.85, 1.12, 12.97], [2.85, 6.05, 14.24], [5.7, 4.03, 14.24], [1.43, 1.01, 14.24], [4.28, 1.01, 14.24], [4.12, 2.91, 14.24], [4.43, 7.16, 14.24], [1.58, 2.91, 14.24], [1.27, 7.16, 14.24], [2.85, 1.12, 15.51], [5.7, 0.9, 15.51], [0.0, 7.05, 15.66], [2.85, 3.02, 15.66], [2.85, 4.93, 15.82], [5.7, 5.15, 15.82], [5.7, 2.02, 17.09], [2.85, 0.0, 17.09], [4.28, 5.04, 17.09], [1.43, 5.04, 17.09], [1.27, 6.95, 17.09], [1.58, 3.13, 17.09], [4.43, 6.95, 17.09], [4.12, 3.13, 17.09], [0.0, 5.15, 18.36], [2.85, 4.93, 18.36], [2.85, 3.02, 18.51], [0.0, 7.05, 18.51], [5.7, 0.9, 18.67], [2.85, 1.12, 18.67], [2.85, 6.05, 19.94], [0.0, 4.03, 19.94], [1.43, 1.01, 19.94], [4.28, 1.01, 19.94], [4.12, 2.91, 19.94], [4.43, 7.16, 19.94], [1.58, 2.91, 19.94], [1.27, 7.16, 19.94], [2.85, 1.12, 21.21], [0.0, 0.9, 21.21], [0.0, 7.05, 21.36], [2.85, 3.02, 21.36], [2.85, 4.93, 21.52], [0.0, 5.15, 21.52], [5.7, 2.0, 22.8], [2.86, 8.03, 22.74], [4.28, 5.03, 22.78], [1.41, 5.03, 22.79], [1.26, 6.94, 22.84], [1.57, 3.11, 22.74], [4.43, 6.93, 22.85], [4.13, 3.12, 22.75], [5.69, 5.13, 24.14], [2.85, 4.9, 24.02], [2.86, 2.98, 24.08], [5.69, 7.02, 24.33], [5.7, 0.9, 24.43], [2.88, 1.07, 24.34], [2.89, 6.16, 25.44], [0.01, 4.04, 25.84], [1.44, 0.97, 25.55], [4.31, 1.03, 25.72], [4.11, 2.92, 25.5], [4.43, 7.25, 25.76], [1.56, 2.91, 25.45], [1.29, 7.2, 25.72], [2.7, 1.07, 26.91], [2.81, 3.3, 26.71], [3.0, 5.1, 27.04], [1.74, 4.5, 37.65], [0.79, 5.84, 35.43], [1.74, 4.5, 33.08], [0.75, 5.92, 30.71], [1.55, 4.55, 28.68], [2.69, 7.19, 37.65], [1.74, 0.47, 35.43], [2.69, 7.19, 33.08], [1.74, 0.47, 30.65], [2.64, 7.25, 28.28], [3.64, 1.81, 37.65], [2.69, 3.16, 35.43], [3.64, 1.81, 33.08], [2.67, 3.18, 30.84], [3.76, 1.82, 28.68], [4.59, 4.5, 37.65], [3.64, 5.84, 35.43], [4.59, 4.5, 33.08], [3.6, 5.89, 30.73], [4.49, 4.62, 28.59], [5.54, 7.19, 37.65], [4.59, 0.47, 35.43], [5.54, 7.19, 33.08], [4.61, 0.43, 30.7], [5.59, 7.25, 27.9], [0.79, 1.81, 37.65], [5.54, 3.16, 35.43], [0.79, 1.81, 33.08], [5.54, 3.14, 30.83], [0.79, 1.78, 28.39]], "relaxed_positions_A": [[3.7, 4.55, 7.15], [3.01, 3.0, 7.48], [2.93, 1.2, 7.35], [2.95, 5.98, 8.34], [5.48, 4.13, 8.4], [1.57, 0.89, 8.62], [4.17, 0.88, 8.77], [4.21, 2.74, 8.81], [4.38, 7.2, 8.66], [1.48, 2.97, 8.41], [1.4, 7.17, 8.55], [2.78, 1.15, 9.97], [0.07, 0.91, 9.69], [0.06, 6.99, 9.84], [2.87, 3.04, 10.11], [2.86, 4.9, 10.09], [0.0, 5.12, 10.07], [0.01, 1.99, 11.35], [2.85, 7.97, 11.45], [4.29, 5.06, 11.39], [1.42, 5.05, 11.37], [1.26, 6.92, 11.38], [1.56, 3.14, 11.41], [4.46, 6.94, 11.4], [4.14, 3.13, 11.46], [5.7, 5.15, 12.66], [2.85, 4.93, 12.66], [2.85, 3.02, 12.81], [5.7, 7.05, 12.81], [0.0, 0.9, 12.97], [2.85, 1.12, 12.97], [2.85, 6.05, 14.24], [5.7, 4.03, 14.24], [1.43, 1.01, 14.24], [4.28, 1.01, 14.24], [4.12, 2.91, 14.24], [4.43, 7.16, 14.24], [1.58, 2.91, 14.24], [1.27, 7.16, 14.24], [2.85, 1.12, 15.51], [5.7, 0.9, 15.51], [0.0, 7.05, 15.66], [2.85, 3.02, 15.66], [2.85, 4.93, 15.82], [5.7, 5.15, 15.82], [5.7, 2.02, 17.09], [2.85, 0.0, 17.09], [4.28, 5.04, 17.09], [1.43, 5.04, 17.09], [1.27, 6.95, 17.09], [1.58, 3.13, 17.09], [4.43, 6.95, 17.09], [4.12, 3.13, 17.09], [0.0, 5.15, 18.36], [2.85, 4.93, 18.36], [2.85, 3.02, 18.51], [0.0, 7.05, 18.51], [5.7, 0.9, 18.67], [2.85, 1.12, 18.67], [2.85, 6.05, 19.94], [0.0, 4.03, 19.94], [1.43, 1.01, 19.94], [4.28, 1.01, 19.94], [4.12, 2.91, 19.94], [4.43, 7.16, 19.94], [1.58, 2.91, 19.94], [1.27, 7.16, 19.94], [2.85, 1.12, 21.21], [0.0, 0.9, 21.21], [0.0, 7.05, 21.36], [2.85, 3.02, 21.36], [2.85, 4.93, 21.52], [0.0, 5.15, 21.52], [5.7, 2.0, 22.82], [2.85, 8.03, 22.76], [4.29, 5.04, 22.8], [1.42, 5.04, 22.8], [1.26, 6.93, 22.81], [1.57, 3.12, 22.75], [4.44, 6.93, 22.84], [4.14, 3.12, 22.75], [5.7, 5.12, 24.13], [2.85, 4.9, 24.04], [2.86, 2.98, 24.1], [5.71, 7.02, 24.35], [5.71, 0.92, 24.44], [2.88, 1.09, 24.33], [2.91, 6.15, 25.5], [0.0, 4.04, 25.84], [1.48, 0.95, 25.56], [4.28, 0.99, 25.66], [4.11, 2.91, 25.52], [4.46, 7.24, 25.74], [1.57, 2.9, 25.49], [1.34, 7.2, 25.63], [2.76, 1.01, 26.93], [2.81, 3.3, 26.74], [3.05, 5.09, 27.1], [1.7, 4.56, 37.73], [0.75, 5.9, 35.5], [1.7, 4.56, 33.15], [0.74, 5.95, 30.82], [1.56, 4.6, 28.71], [2.65, 7.25, 37.73], [1.7, 0.53, 35.5], [2.65, 7.24, 33.15], [1.68, 0.51, 30.81], [2.58, 7.27, 28.44], [3.6, 1.87, 37.73], [2.65, 3.22, 35.5], [3.6, 1.87, 33.15], [2.65, 3.22, 30.94], [3.73, 1.85, 28.73], [4.55, 4.56, 37.73], [3.6, 5.9, 35.5], [4.55, 4.56, 33.15], [3.61, 5.93, 30.85], [4.49, 4.55, 28.67], [5.5, 7.25, 37.73], [4.55, 0.53, 35.5], [5.5, 7.24, 33.15], [4.57, 0.49, 30.82], [5.59, 7.26, 28.15], [0.75, 1.87, 37.73], [5.5, 3.22, 35.5], [0.75, 1.87, 33.15], [5.51, 3.2, 30.92], [0.76, 1.9, 28.53]], "largest_force_eV_per_A": 0.06}, "notes_on_the_results": {"warnings": ["MgAl₂O₄'s bare levels, and so the dipole, are those of its partly filled plane, and may be far from a real surface's. So may the line-up, where the crystals hardly bond."]}, "run_times": ["structure search with the learned potential PET-MAD and D3 (128 atoms): 324 s on 16 vCPUs (AMD EPYC).", "r²SCAN+rVV10 potentials and edges of a bulk crystal in our DFT code (14 atoms): 4 s on 16 vCPUs (AMD EPYC).", "HSE06 band edges of a bulk crystal in our DFT code (14 atoms): 11 s on 16 vCPUs (Intel Xeon).", "r²SCAN+rVV10 relaxation of a slab in our DFT code, 3 runs (30 to 128 atoms): 25 to 777 s each on 16 vCPUs (AMD EPYC, Intel Xeon).", "r²SCAN+rVV10 single point of a slab in our DFT code, 3 runs (30 to 128 atoms): 24 to 276 s each on 16 vCPUs (Intel Xeon)."]}